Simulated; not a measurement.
{"formula": "Fr3KF4", "space_group": "Cmmm", "property": "Bader charges", "method": {"name": "r²SCAN, with Bader's analysis of the density", "program": "our DFT code", "known_error": "In our tests on over 100 crystals, our DFT code's and VASP's mean charges of an element differed by 0.01 e in the median, and by about 0.3 e at most, in perchlorates, where our DFT code's match a calculation with all the electrons."}, "notes": ["A Bader charge is not an oxidation state: in a salt it's usually smaller, and in an alloy it also counts how the atoms share the space.", "Our own script averages the atoms' charges, and gives any maximum of the density on a bond between two like atoms of a non-metal or metalloid to those atoms.", "The values leave out spin–orbit coupling.", "The remaining notes are on the crystal's structure and ground state.", "Nearly all the compounds of Fr from which the hull is built are copies of like elements' compounds, so a missing competing phase is likelier than usual.", "The gap of a halide in r²SCAN is typically 25 to 35% too narrow, by our tests.", "With spin–orbit coupling a gap in r²SCAN is usually too narrow, so it needn't be nearer the real one than the gap without."], "values": {"mean_charges_e": {"Fr": 0.9, "K": 0.89, "F": -0.9}, "mean_basin_volumes_Å3": {"Fr": 39.1, "K": 22.2, "F": 18.6}}, "structure": {"cell": {"a": 8.47, "b": 11.947, "c": 4.231}, "sites": [["Fr", "2a", 0, 0, 0], ["Fr", "4f", 0.25, 0.25, 0.5], ["K", "2b", 0.5, 0, 0], ["F", "4h", 0.2705, 0, 0.5], ["F", "4i", 0, 0.2665, 0]], "relaxed_in": "r²SCAN", "starting_structure": "a guess, made by putting other elements into another crystal's structure, with its cell estimated from like compounds, by learned potentials and a fit to DFT's volumes"}, "ground_state": {"method": "r²SCAN", "program": "our DFT code", "energy_above_hull_meV_per_atom": 36, "magnetic_order": "none"}, "run_times": {"this_property": ["Our DFT code, r²SCAN single point with Bader charges (8 atoms, 225 k-points): 33 s on 4 vCPUs (Intel Xeon)."]}}